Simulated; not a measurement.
{"material": "amorphous Si₉₀Sr₁₀ oxynitride with 35% N", "family": "silicate, aluminate and oxynitride glasses", "design": {"Al": 0, "Mg": 0, "Sr": 10, "La": 0, "Y": 0, "Sc": 0, "Ta": 0, "Ti": 0, "nitrogen": 35}, "nominal_atomic_percent": {"Si": 34.39, "Sr": 3.82, "O": 40.16, "N": 21.63}, "method": "One small cell of this glass, which a learned potential quenched from the melt. r²SCAN in the DFT code relaxed the atoms without spin, in a cell whose volume the potential had set, and HSE06 was run on the result. A gap lies between a cell's highest filled and lowest empty levels at Γ, so tail and defect states count. The formation energy is from the elements' crystals and O₂ and N₂ molecules, with no correction. The quench is many orders of magnitude faster than any real melt's, and the glass has no hydrogen or pores, so a deposited film may be denser or lighter. This composition may crystallise, unmix or lose nitrogen when it is really melted.", "check_against_measurements": "None of these values has been checked against measurements.", "atoms_in_the_cell": {"N": 18, "O": 32, "Si": 28, "Sr": 3}, "shows_crystalline_order": false, "formation_energy_ev_per_atom": -2.184, "r2scan_gap_ev": 3.455, "hse06_gap_ev": 4.391, "relaxation": {"converged": true, "steps": 7, "energy_change_ev": -0.111, "largest_force_left_ev_per_angstrom": 0.036}, "structure_from_the_learned_potential": {"cubic_cell_side_angstrom": 10.23, "positions_angstrom": {"N": [[8.898, 0.115, 3.247], [5.955, 4.661, 6.215], [9.383, 1.02, 0.293], [3.882, 5.757, 0.555], [5.632, 7.47, 0.752], [7.972, 0.255, 7.675], [8.831, 5.558, 6.268], [1.357, 9.597, 4.09], [3.891, 6.797, 5.837], [7.849, 8.96, 10.108], [1.748, 4.259, 9.427], [6.38, 4.735, 1.65], [5.629, 2.929, 3.898], [2.208, 6.79, 3.537], [4.731, 2.367, 1.429], [10.032, 1.18, 5.732], [0.914, 0.255, 8.221], [7.507, 2.753, 6.001]], "O": [[9.673, 7.803, 3.495], [4.852, 6.421, 3.227], [7.852, 9.004, 5.22], [4.624, 10.063, 0.418], [2.099, 0.333, 0.292], [4.887, 1.961, 6.462], [6.507, 0.001, 1.811], [5.661, 9.638, 6.644], [6.675, 1.358, 9.889], [9.51, 7.258, 8.41], [3.829, 0.449, 8.337], [7.784, 4.522, 4.015], [1.203, 5.272, 7.033], [3.406, 1.267, 3.643], [9.554, 2.426, 7.799], [1.421, 4.908, 1.758], [3.18, 10.214, 5.937], [0.353, 8.772, 10.151], [1.877, 2.673, 7.113], [7.715, 5.259, 8.71], [0.697, 4.807, 4.439], [4.943, 6.417, 8.356], [3.102, 3.912, 3.351], [0.284, 1.801, 2.874], [3.346, 8.28, 9.425], [0.608, 7.252, 5.583], [3.687, 4.473, 7.451], [9.196, 6.621, 0.721], [7.267, 7.644, 7.313], [7.319, 8.094, 2.668], [8.016, 2.633, 2.113], [3.93, 8.803, 3.878]], "Si": [[7.23, 9.167, 6.734], [9.238, 7.848, 9.991], [0.948, 7.887, 4.066], [5.337, 6.027, 1.734], [8.584, 1.638, 6.694], [0.588, 0.148, 9.855], [4.476, 7.092, 9.769], [3.805, 7.178, 4.22], [0.105, 0.647, 4.109], [5.816, 2.981, 5.614], [5.58, 1.035, 0.934], [2.124, 4.14, 7.793], [4.159, 2.607, 3.007], [1.914, 5.068, 3.347], [0.246, 5.644, 5.784], [6.892, 3.707, 2.879], [0.68, 1.57, 7.235], [9.1, 1.359, 2.056], [7.976, 0.369, 9.497], [4.643, 5.7, 6.813], [3.01, 10.071, 4.299], [7.64, 4.505, 5.645], [8.37, 8.787, 3.674], [3.366, 9.949, 9.708], [6.778, 8.675, 1.24], [8.26, 6.394, 7.726], [2.43, 4.929, 0.485], [4.445, 0.446, 6.846]], "Sr": [[1.705, 8.177, 7.497], [9.339, 4.383, 0.167], [5.74, 3.945, 9.465]]}}, "structure_relaxed_by_dft": {"cubic_cell_side_angstrom": 10.23, "positions_angstrom": {"N": [[8.909, 0.104, 3.241], [5.951, 4.662, 6.209], [9.403, 1.0, 0.288], [3.915, 5.733, 0.564], [5.659, 7.457, 0.749], [7.973, 0.25, 7.66], [8.827, 5.548, 6.29], [1.356, 9.604, 4.089], [3.907, 6.81, 5.825], [7.859, 8.969, 10.113], [1.716, 4.319, 9.406], [6.434, 4.749, 1.646], [5.626, 2.931, 3.901], [2.212, 6.794, 3.537], [4.717, 2.349, 1.423], [10.032, 1.198, 5.719], [0.896, 0.259, 8.202], [7.501, 2.746, 6.006]], "O": [[9.663, 7.805, 3.501], [4.862, 6.401, 3.232], [7.841, 8.978, 5.225], [4.674, 10.051, 0.384], [2.125, 0.299, 0.281], [4.883, 1.953, 6.464], [6.518, 0.004, 1.815], [5.654, 9.622, 6.637], [6.695, 1.376, 9.887], [9.491, 7.239, 8.44], [3.827, 0.431, 8.326], [7.784, 4.515, 4.027], [1.205, 5.281, 7.003], [3.394, 1.27, 3.635], [9.532, 2.424, 7.786], [1.44, 4.908, 1.753], [3.188, 10.216, 5.913], [0.359, 8.772, 10.12], [1.854, 2.69, 7.135], [7.686, 5.269, 8.74], [0.693, 4.81, 4.425], [4.967, 6.41, 8.349], [3.11, 3.922, 3.35], [0.283, 1.8, 2.866], [3.376, 8.262, 9.417], [0.609, 7.26, 5.578], [3.679, 4.489, 7.449], [9.18, 6.684, 0.789], [7.255, 7.638, 7.335], [7.309, 8.085, 2.669], [8.013, 2.612, 2.138], [3.941, 8.811, 3.854]], "Si": [[7.218, 9.15, 6.734], [9.238, 7.862, 10.004], [0.944, 7.895, 4.053], [5.36, 6.024, 1.742], [8.581, 1.637, 6.684], [0.613, 0.146, 9.84], [4.502, 7.07, 9.767], [3.815, 7.19, 4.207], [0.095, 0.654, 4.102], [5.817, 2.971, 5.625], [5.598, 1.035, 0.938], [2.116, 4.163, 7.777], [4.166, 2.605, 3.007], [1.92, 5.071, 3.344], [0.236, 5.657, 5.762], [6.896, 3.701, 2.887], [0.665, 1.584, 7.24], [9.106, 1.348, 2.046], [7.989, 0.369, 9.479], [4.645, 5.711, 6.802], [3.016, 10.067, 4.282], [7.64, 4.5, 5.653], [8.358, 8.788, 3.671], [3.398, 9.927, 9.708], [6.787, 8.679, 1.238], [8.25, 6.385, 7.75], [2.431, 4.949, 0.469], [4.438, 0.434, 6.836]], "Sr": [[1.629, 8.145, 7.547], [9.225, 4.468, 0.315], [5.708, 3.917, 9.453]]}}, "run_times": ["a learned potential's quench at 7 K/ps in LAMMPS, 4 melts to a run, 4 runs (398 atoms): 3,651 to 5,310 s each on 4 vCPUs (AMD EPYC, Intel Xeon).", "a learned potential's quench of 6 small cells in LAMMPS (81 atoms): 297 s on 4 vCPUs (AMD EPYC).", "r²SCAN relaxation, 6 runs (76 to 81 atoms): 36 to 63 s each on 16 vCPUs (AMD EPYC, Intel Xeon).", "r²SCAN single point, 6 runs (76 to 81 atoms): 7 to 24 s each on 16 vCPUs (AMD EPYC, Intel Xeon).", "HSE06 single point, 6 runs (76 to 81 atoms): 16 to 29 s each on 16 vCPUs (AMD EPYC, Intel Xeon)."]}